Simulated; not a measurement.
{"formula": "Hf3Nb2B6", "space_group": "Cmmm", "property": "Bader charges", "method": {"name": "r²SCAN, with Bader's analysis of the density", "program": "our DFT code", "known_error": "In our tests on over 100 crystals, our DFT code's and VASP's mean charges of an element differed by 0.01 e in the median, and by about 0.3 e at most, in perchlorates, where our DFT code's match a calculation with all the electrons."}, "notes": ["Sites are numbered by element in the order of the structure's list, and are given only where an element's atoms differ by 0.05 e or more.", "A Bader charge is not an oxidation state: in a salt it's usually smaller, and in an alloy it also counts how the atoms share the space.", "Our own script averages the atoms' charges, and gives any maximum of the density on a bond between two like atoms of a non-metal or metalloid to those atoms.", "Electrons between the atoms, as in an electride, count as an atom's unless the density has a maximum there.", "The values leave out spin–orbit coupling."], "structure": {"cell": {"a": 3.166, "b": 23.405, "c": 3.417}, "sites": [["Hf", "2a", 0, 0, 0], ["Hf", "4i", 0, 0.3844, 0], ["Nb", "4j", 0, 0.1962, 0.5], ["B", "4i", 0, 0.2713, 0], ["B", "4j", 0, 0.0796, 0.5], ["B", "4j", 0, 0.4609, 0.5]], "relaxed_in": "r²SCAN", "starting_structure": "a guess, made by putting other elements into another crystal's structure, and relaxing or resizing it with learned potentials"}, "values": {"mean_charges_e": {"Hf": 1.56, "Nb": 0.87, "B": -1.07}, "charges_of_unlike_sites_e": {"Hf1": 1.71, "Hf2": 1.49, "B1": -1.11, "B2": -1.21, "B3": -0.9}, "mean_basin_volumes_Å3": {"Hf": 12.2, "Nb": 14.4, "B": 10.2}}, "ground_state": {"method": "r²SCAN", "program": "our DFT code", "energy_above_hull_meV_per_atom": 5, "magnetic_order": "none"}, "run_times": {"this_property": ["Our DFT code, r²SCAN single point with Bader charges (11 atoms, 880 k-points): 18 s on 16 vCPUs (Intel Xeon)."]}}